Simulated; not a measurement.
{"material": "P-6m2 TaN(10-10) on P4₂/mnm MgF₂(100)", "family": "metals on semiconductors and insulators", "design": {"substrate": "MgF2", "film": "TaN P-6m2", "fit": 1}, "method": "One abrupt interface between two stoichiometric slabs in vacuum, at 0 K, with the film strained to the substrate. Each crystal was relaxed beforehand in r²SCAN+rVV10 in VASP. The learned potential PET-MAD ranked its faces and endings, and with D3 chose the arrangement, and but for a ferromagnet set the film's thinning and inner displacements and each slab's far face, which DFT holds as they are. r²SCAN+rVV10 in our DFT code (PAW, 480 eV, dipole correction) relaxed up to 6 Å on each side of the interface, and the same atoms of each slab alone, for up to three pairs of endings. The values are those of the pair with the highest work of separation less what its two cuts cost in the potential. Band edges are those of the unstrained bulk crystals in HSE06, plus any spin–orbit shift from r²SCAN in VASP, lined up by the atoms' potentials in each slab's middle, and followed to the interface along any field there.", "check_against_measurements": {"summary": "The barriers were compared with published measurements on 249 pairs, whatever face was measured and with a pair's two barriers related by its measured gap, and were 0.45 eV off for electrons and 0.53 for holes (root mean square), with the largest misses on wide gaps. Their differences between two substrates under one metal beat predicting none, though for electrons only narrowly without the gaps of over 5 eV, but those between two metals on one substrate didn't: they were 0.44 eV off against 0.38, though 70% of those measured at 0.2 eV or more had the right sign. The works were compared with those of 62 pairs, mostly from liquid drops on ceramics or glass and then raised by 28% (the median by which the solid metals' calculated surface energies exceed their liquids' measured surface tensions), and were 0.76 J/m² too high on average, most of all on nitrides, SiC and diamond, and their differences were worse than predicting none (1.04 against 0.54 J/m²). The dipole is unchecked. Where two metals' barriers were calculated to differ by 0.65 eV or more, the measured difference was typically a third of that, so a ranking of metals is the calculation's, and may not hold in real contacts. The 25 electron barriers that were calculated at 0.6 eV or less, with 1.5 eV or more for holes, were 0.5 eV too low on average. About a fifth of the library was added after this comparison: most of its magnets, ordered alloys and semimetals, every crystal of over 24 atoms, and those with Pr, Nd or a noble gas. Eleven electron barriers with those metals, seven of them Cr's, were then 0.77 eV off, or 0.43 without Cr on BN, which was 2.2 eV too low. Three more were stopped unfinished.", "properties": {"electron barrier": {"bar": "missed, with an error in a change of substrate of 0.63 eV, against a bar of 0.40 and 1.31 for predicting no change", "least_change_taken_as_resolved": "0.65 eV"}, "hole barrier": {"bar": "missed, with an error in a change of substrate of 0.80 eV, against a bar of 0.40 and 1.71 for predicting no change", "least_change_taken_as_resolved": "0.8 eV"}}, "failed": {"a barrier's change between two metals on one substrate": "an error of 0.44 eV, against a bar of 0.40 and 0.38 for predicting no change", "work of separation": "an error in a change of 1.04 J/m², against a bar of 0.45 and 0.54 for predicting no change"}}, "known_limit": "Against measurements of liquid metals on crystals with a gap, this method's works of separation did worse than predicting no change. They are those of ideal, clean faces, and can be many times the measured ones, above all on diamond, SiC and nitrides.", "warnings": ["Nothing tests whether the two crystals would react, or whether this interface could be grown. Other faces, endings or oxygen contents can give very different values."], "caution": "Some of these results are doubtful; see the notes after them.", "substrate": {"formula": "MgF2", "space_group": "P4_2/mnm", "lattice_lengths_A": [4.586, 4.586, 3.027], "face": "(100)", "cells_in_the_ending": 1, "outer_planes_before_relaxing": "F, Mg at 0.9 Å, F at 1.8 Å, F at 2.3 Å", "hse06_gap_eV": 9.63, "spin_orbit_coupling_included": false, "bare_ionisation_energy_eV": 11.62, "bare_electron_affinity_eV": 1.98}, "film": {"formula": "TaN", "space_group": "P-6m2", "lattice_lengths_A": [2.931, 2.931, 2.881], "face": "(10-10)", "cells_in_the_ending": 1, "outer_planes_before_relaxing": "N, Ta at 0.8 Å, N at 2.5 Å", "bare_work_function_eV": 5.5}, "fit": "10 cells of TaN(10-10) on 6 of MgF₂(100), with [1-21-9] along [001], in 83.3 Å² and 244 atoms; the film is strained by −0.1% and −1.2% in the plane and +0.4% along its normal", "values": {"electron_barrier_eV": 4.13, "hole_barrier_eV": 5.5, "work_of_separation_J_per_m2": 0.39, "shortest_distance_across_A": 2.19, "interface_dipole_eV": -0.62}, "standard_errors": {}, "definitions": {"electron_barrier_eV": "The substrate's conduction edge less the Fermi level.", "hole_barrier_eV": "The Fermi level less the substrate's valence edge.", "work_of_separation_J_per_m2": "The energy to part the interface into two relaxed slabs, with the film still strained.", "shortest_distance_across_A": "The shortest distance between an atom of the substrate and one of the film.", "interface_dipole_eV": "How far joining raises the film's levels against the substrate's, from where a common vacuum level puts them."}, "search": ["the learned potential PET-MAD, with D3's dispersion, relaxed 32 placings, and has a work of separation of 0.32 J/m² for this one", "MgF₂ ends, before relaxing and in one cell of its face, in F, Mg at 0.9 Å, F at 1.8 Å, F at 2.3 Å", "TaN ends, before relaxing and in one cell of its face, in N, Ta at 0.8 Å, N at 2.5 Å"], "other_endings": [], "bonding": "shortest distance across 2.19 Å (N–Mg, the film's atom first); contacts within 1.17 times their covalent radii and 0.7 Å of both atoms' shortest: N–Mg 3.6 per nm² at 2.19–2.44 Å, Ta–F 6.0 per nm² at 2.22–2.35 Å, Ta–Mg 1.2 per nm² at 3.51 Å", "structure": {"cell_A": [[9.08, 0.0, 0.0], [0.0, 9.173, 0.0], [0.0, 0.0, 44.8]], "symbols": "F Mg F F Mg F F Mg F F Mg F F Mg F F Mg F F Mg F F Mg F F Mg F F Mg F F Mg F F Mg F F Mg F F Mg F F Mg F F Mg F F Mg F F Mg F F Mg F F Mg F F Mg F F Mg F F Mg F F Mg F F Mg F F Mg F F Mg F F Mg F F Mg F F Mg F F Mg F F Mg F F Mg F F Mg F F Mg F F Mg F F Mg F F Mg F F Mg F F Mg F F Mg F F Mg F F Mg F F Mg F F Mg F F Mg F F Mg F F Mg F Ta N Ta N Ta N Ta N Ta N Ta N Ta N Ta N Ta N Ta N Ta N Ta N Ta N Ta N Ta N Ta N Ta N Ta N Ta N Ta N Ta N Ta N Ta N Ta N Ta N Ta N Ta N Ta N Ta N Ta N Ta N Ta N Ta N Ta N Ta N Ta N Ta N Ta N Ta N Ta N Ta N Ta N Ta N Ta N Ta N Ta N Ta N Ta N Ta N Ta N", "substrate_atoms": 144, "positions_from_the_learned_potential_A": [[9.08, 1.64, 7.1], [1.51, 2.24, 8.09], [9.08, 3.31, 8.93], [1.51, 0.95, 9.55], [9.08, 0.0, 10.42], [1.51, 3.66, 11.31], [0.0, 1.37, 11.83], [1.51, 2.29, 12.73], [0.0, 3.2, 13.64], [1.51, 0.9, 14.12], [0.0, 0.0, 15.03], [1.51, 3.68, 15.93], [0.0, 1.39, 16.42], [1.51, 2.29, 17.32], [0.0, 3.2, 18.22], [1.51, 0.9, 18.71], [0.0, 0.0, 19.61], [1.52, 3.67, 20.51], [0.01, 1.31, 21.08], [1.55, 2.23, 21.92], [0.11, 3.25, 22.68], [1.26, 0.92, 23.74], [8.62, 0.07, 24.38], [1.91, 3.91, 25.19], [9.08, 6.22, 7.1], [1.51, 6.82, 8.09], [9.08, 7.89, 8.93], [1.51, 5.54, 9.55], [9.08, 4.59, 10.42], [1.51, 8.25, 11.31], [0.0, 5.96, 11.83], [1.51, 6.88, 12.73], [0.0, 7.78, 13.64], [1.51, 5.49, 14.12], [0.0, 4.59, 15.03], [1.51, 8.27, 15.93], [0.0, 5.97, 16.42], [1.51, 6.88, 17.32], [0.0, 7.78, 18.22], [1.51, 5.49, 18.71], [0.0, 4.59, 19.61], [1.53, 8.26, 20.58], [9.06, 5.93, 21.1], [1.47, 6.88, 21.99], [8.98, 7.9, 22.8], [1.63, 5.52, 23.42], [0.24, 4.37, 24.25], [0.64, 7.86, 25.13], [3.03, 1.64, 7.1], [4.54, 2.24, 8.09], [3.03, 3.31, 8.93], [4.54, 0.95, 9.55], [3.03, 0.0, 10.42], [4.54, 3.66, 11.31], [3.03, 1.37, 11.83], [4.54, 2.29, 12.73], [3.03, 3.2, 13.64], [4.54, 0.9, 14.12], [3.03, 0.0, 15.03], [4.54, 3.68, 15.93], [3.03, 1.39, 16.42], [4.54, 2.29, 17.32], [3.03, 3.2, 18.22], [4.54, 0.9, 18.71], [3.03, 0.0, 19.61], [4.54, 3.72, 20.49], [2.97, 1.45, 20.89], [4.55, 2.33, 21.76], [3.06, 3.2, 22.78], [4.38, 0.85, 22.86], [2.39, 8.78, 24.64], [4.79, 3.35, 25.04], [3.03, 6.22, 7.1], [4.54, 6.82, 8.09], [3.03, 7.89, 8.93], [4.54, 5.54, 9.55], [3.03, 4.59, 10.42], [4.54, 8.25, 11.31], [3.03, 5.96, 11.83], [4.54, 6.88, 12.73], [3.03, 7.78, 13.64], [4.54, 5.49, 14.12], [3.03, 4.59, 15.03], [4.54, 8.27, 15.93], [3.03, 5.97, 16.42], [4.54, 6.88, 17.32], [3.03, 7.78, 18.22], [4.54, 5.49, 18.71], [3.03, 4.59, 19.61], [4.53, 8.26, 20.57], [3.04, 5.96, 21.12], [4.54, 6.87, 22.0], [2.97, 7.72, 23.11], [4.8, 5.55, 23.57], [3.36, 4.49, 24.2], [4.08, 0.37, 25.18], [6.05, 1.64, 7.1], [7.57, 2.24, 8.09], [6.05, 3.31, 8.93], [7.57, 0.95, 9.55], [6.05, 0.0, 10.42], [7.57, 3.66, 11.31], [6.05, 1.37, 11.83], [7.57, 2.29, 12.73], [6.05, 3.2, 13.64], [7.57, 0.9, 14.12], [6.05, 0.0, 15.03], [7.57, 3.68, 15.93], [6.05, 1.39, 16.42], [7.57, 2.29, 17.32], [6.05, 3.2, 18.22], [7.57, 0.9, 18.71], [6.05, 0.0, 19.61], [7.58, 3.69, 20.5], [6.1, 1.45, 20.91], [7.59, 2.33, 21.88], [6.05, 3.27, 22.72], [7.33, 0.99, 23.29], [5.64, 0.2, 24.01], [7.88, 3.12, 24.74], [6.05, 6.22, 7.1], [7.57, 6.82, 8.09], [6.05, 7.89, 8.93], [7.57, 5.54, 9.55], [6.05, 4.59, 10.42], [7.57, 8.25, 11.31], [6.05, 5.96, 11.83], [7.57, 6.88, 12.73], [6.05, 7.78, 13.64], [7.57, 5.49, 14.12], [6.05, 4.59, 15.03], [7.57, 8.27, 15.93], [6.05, 5.97, 16.42], [7.57, 6.88, 17.32], [6.05, 7.78, 18.22], [7.57, 5.49, 18.71], [6.05, 4.59, 19.61], [7.55, 8.23, 20.53], [6.05, 5.92, 21.11], [7.55, 6.85, 22.0], [6.01, 7.79, 22.89], [7.74, 5.5, 23.65], [6.37, 4.27, 24.41], [6.9, 8.63, 25.2], [4.01, 0.5, 37.7], [2.2, 8.75, 36.84], [3.56, 8.29, 35.16], [1.74, 7.38, 34.3], [4.01, 0.5, 32.62], [2.2, 8.75, 31.77], [3.56, 8.29, 30.07], [1.73, 7.38, 29.22], [3.11, 6.9, 27.51], [2.24, 8.75, 26.81], [4.92, 3.25, 37.7], [3.1, 2.33, 36.84], [4.47, 1.87, 35.16], [2.65, 0.95, 34.3], [4.92, 3.25, 32.62], [3.1, 2.33, 31.77], [4.47, 1.87, 30.05], [2.66, 0.95, 29.23], [4.05, 0.49, 27.41], [3.07, 2.3, 26.88], [5.83, 6.0, 37.7], [4.01, 5.09, 36.84], [5.38, 4.62, 35.16], [3.56, 3.71, 34.3], [5.83, 6.0, 32.62], [4.01, 5.08, 31.77], [5.37, 4.62, 30.06], [3.56, 3.71, 29.2], [4.89, 3.24, 27.37], [3.99, 5.12, 26.8], [1.29, 1.42, 37.7], [8.55, 0.5, 36.84], [0.84, 0.04, 35.16], [8.1, 8.29, 34.3], [1.29, 1.41, 32.62], [8.55, 0.5, 31.77], [0.83, 0.03, 30.06], [8.1, 8.3, 29.19], [0.39, 7.82, 27.39], [8.61, 0.55, 26.75], [2.2, 4.17, 37.7], [0.38, 3.25, 36.84], [1.74, 2.79, 35.16], [9.0, 1.87, 34.3], [2.2, 4.17, 32.62], [0.38, 3.25, 31.77], [1.75, 2.79, 30.07], [9.0, 1.87, 29.24], [1.3, 1.43, 27.52], [0.34, 3.25, 26.93], [3.11, 6.92, 37.7], [1.29, 6.0, 36.84], [2.65, 5.54, 35.16], [0.83, 4.62, 34.3], [3.1, 6.92, 32.62], [1.29, 6.0, 31.77], [2.65, 5.54, 30.07], [0.84, 4.62, 29.25], [2.17, 4.15, 27.43], [1.28, 5.98, 26.87], [6.74, 8.75, 37.7], [4.92, 7.84, 36.84], [6.28, 7.38, 35.16], [4.46, 6.46, 34.3], [6.74, 8.75, 32.62], [4.92, 7.84, 31.77], [6.28, 7.38, 30.06], [4.46, 6.45, 29.25], [5.83, 6.01, 27.51], [4.92, 7.78, 26.88], [7.65, 2.33, 37.7], [5.83, 1.42, 36.84], [7.19, 0.95, 35.16], [5.37, 0.04, 34.3], [7.64, 2.33, 32.62], [5.83, 1.41, 31.77], [7.19, 0.95, 30.05], [5.38, 0.04, 29.2], [6.75, 8.73, 27.38], [5.86, 1.42, 26.81], [8.55, 5.08, 37.7], [6.74, 4.17, 36.84], [8.1, 3.71, 35.16], [6.28, 2.79, 34.3], [8.55, 5.08, 32.62], [6.74, 4.17, 31.77], [8.09, 3.7, 30.08], [6.27, 2.79, 29.2], [7.64, 2.35, 27.45], [6.72, 4.22, 26.79], [0.38, 7.84, 37.7], [7.64, 6.92, 36.84], [9.01, 6.46, 35.16], [7.19, 5.54, 34.3], [0.38, 7.83, 32.62], [7.64, 6.92, 31.77], [9.01, 6.46, 30.07], [7.18, 5.54, 29.26], [8.55, 5.09, 27.54], [7.65, 6.86, 26.88]], "relaxed_positions_A": [[9.08, 1.64, 7.1], [1.51, 2.24, 8.09], [9.08, 3.31, 8.93], [1.51, 0.95, 9.55], [9.08, 0.0, 10.42], [1.51, 3.66, 11.31], [0.0, 1.37, 11.83], [1.51, 2.29, 12.73], [0.0, 3.2, 13.64], [1.51, 0.9, 14.12], [0.0, 0.0, 15.03], [1.51, 3.68, 15.93], [0.0, 1.39, 16.42], [1.51, 2.29, 17.32], [0.0, 3.2, 18.22], [1.51, 0.9, 18.71], [0.0, 0.0, 19.61], [1.53, 3.66, 20.5], [0.02, 1.32, 21.07], [1.56, 2.23, 21.94], [0.11, 3.27, 22.65], [1.26, 0.93, 23.73], [8.62, 0.05, 24.38], [1.87, 3.89, 25.18], [9.08, 6.22, 7.1], [1.51, 6.82, 8.09], [9.08, 7.89, 8.93], [1.51, 5.54, 9.55], [9.08, 4.59, 10.42], [1.51, 8.25, 11.31], [0.0, 5.96, 11.83], [1.51, 6.88, 12.73], [0.0, 7.78, 13.64], [1.51, 5.49, 14.12], [0.0, 4.59, 15.03], [1.51, 8.27, 15.93], [0.0, 5.97, 16.42], [1.51, 6.88, 17.32], [0.0, 7.78, 18.22], [1.51, 5.49, 18.71], [0.0, 4.59, 19.61], [1.53, 8.25, 20.56], [9.06, 5.94, 21.1], [1.46, 6.89, 21.99], [8.98, 7.91, 22.79], [1.64, 5.52, 23.4], [0.24, 4.39, 24.2], [0.65, 7.85, 25.13], [3.03, 1.64, 7.1], [4.54, 2.24, 8.09], [3.03, 3.31, 8.93], [4.54, 0.95, 9.55], [3.03, 0.0, 10.42], [4.54, 3.66, 11.31], [3.03, 1.37, 11.83], [4.54, 2.29, 12.73], [3.03, 3.2, 13.64], [4.54, 0.9, 14.12], [3.03, 0.0, 15.03], [4.54, 3.68, 15.93], [3.03, 1.39, 16.42], [4.54, 2.29, 17.32], [3.03, 3.2, 18.22], [4.54, 0.9, 18.71], [3.03, 0.0, 19.61], [4.54, 3.72, 20.47], [2.98, 1.45, 20.89], [4.56, 2.34, 21.77], [3.07, 3.22, 22.77], [4.41, 0.85, 22.86], [2.39, 8.79, 24.66], [4.78, 3.34, 25.04], [3.03, 6.22, 7.1], [4.54, 6.82, 8.09], [3.03, 7.89, 8.93], [4.54, 5.54, 9.55], [3.03, 4.59, 10.42], [4.54, 8.25, 11.31], [3.03, 5.96, 11.83], [4.54, 6.88, 12.73], [3.03, 7.78, 13.64], [4.54, 5.49, 14.12], [3.03, 4.59, 15.03], [4.54, 8.27, 15.93], [3.03, 5.97, 16.42], [4.54, 6.88, 17.32], [3.03, 7.78, 18.22], [4.54, 5.49, 18.71], [3.03, 4.59, 19.61], [4.52, 8.25, 20.56], [3.03, 5.97, 21.11], [4.52, 6.88, 22.02], [2.95, 7.73, 23.09], [4.79, 5.55, 23.58], [3.36, 4.48, 24.23], [4.09, 0.32, 25.18], [6.05, 1.64, 7.1], [7.57, 2.24, 8.09], [6.05, 3.31, 8.93], [7.57, 0.95, 9.55], [6.05, 0.0, 10.42], [7.57, 3.66, 11.31], [6.05, 1.37, 11.83], [7.57, 2.29, 12.73], [6.05, 3.2, 13.64], [7.57, 0.9, 14.12], [6.05, 0.0, 15.03], [7.57, 3.68, 15.93], [6.05, 1.39, 16.42], [7.57, 2.29, 17.32], [6.05, 3.2, 18.22], [7.57, 0.9, 18.71], [6.05, 0.0, 19.61], [7.58, 3.68, 20.49], [6.11, 1.46, 20.9], [7.59, 2.33, 21.88], [6.06, 3.28, 22.71], [7.34, 1.0, 23.3], [5.65, 0.22, 24.04], [7.9, 3.15, 24.74], [6.05, 6.22, 7.1], [7.57, 6.82, 8.09], [6.05, 7.89, 8.93], [7.57, 5.54, 9.55], [6.05, 4.59, 10.42], [7.57, 8.25, 11.31], [6.05, 5.96, 11.83], [7.57, 6.88, 12.73], [6.05, 7.78, 13.64], [7.57, 5.49, 14.12], [6.05, 4.59, 15.03], [7.57, 8.27, 15.93], [6.05, 5.97, 16.42], [7.57, 6.88, 17.32], [6.05, 7.78, 18.22], [7.57, 5.49, 18.71], [6.05, 4.59, 19.61], [7.55, 8.23, 20.52], [6.04, 5.93, 21.1], [7.53, 6.86, 22.01], [6.01, 7.81, 22.88], [7.73, 5.51, 23.62], [6.36, 4.27, 24.4], [6.91, 8.6, 25.19], [4.01, 0.48, 37.71], [2.19, 8.74, 36.86], [3.56, 8.28, 35.17], [1.74, 7.36, 34.32], [4.01, 0.48, 32.63], [2.19, 8.74, 31.78], [3.56, 8.28, 30.08], [1.74, 7.37, 29.23], [3.11, 6.89, 27.52], [2.24, 8.73, 26.84], [4.92, 3.24, 37.71], [3.1, 2.32, 36.86], [4.47, 1.86, 35.17], [2.65, 0.94, 34.32], [4.92, 3.23, 32.63], [3.1, 2.32, 31.78], [4.47, 1.86, 30.06], [2.65, 0.94, 29.24], [4.04, 0.49, 27.44], [3.06, 2.29, 26.91], [5.83, 5.99, 37.71], [4.01, 5.07, 36.86], [5.37, 4.61, 35.17], [3.55, 3.69, 34.32], [5.83, 5.99, 32.63], [4.01, 5.07, 31.78], [5.37, 4.6, 30.07], [3.56, 3.69, 29.21], [4.9, 3.23, 27.39], [3.98, 5.11, 26.82], [1.29, 1.4, 37.71], [8.55, 0.48, 36.86], [0.83, 0.02, 35.17], [8.09, 8.28, 34.32], [1.29, 1.4, 32.63], [8.55, 0.48, 31.78], [0.83, 0.02, 30.07], [8.1, 8.29, 29.2], [0.39, 7.81, 27.42], [8.6, 0.54, 26.78], [2.2, 4.15, 37.71], [0.38, 3.24, 36.86], [1.74, 2.77, 35.17], [9.0, 1.86, 34.32], [2.19, 4.15, 32.63], [0.38, 3.23, 31.78], [1.74, 2.78, 30.08], [9.0, 1.85, 29.25], [1.29, 1.41, 27.53], [0.34, 3.24, 26.97], [3.1, 6.9, 37.71], [1.29, 5.99, 36.86], [2.65, 5.53, 35.17], [0.83, 4.61, 34.32], [3.1, 6.9, 32.63], [1.29, 5.99, 31.78], [2.65, 5.52, 30.08], [0.83, 4.61, 29.26], [2.17, 4.14, 27.45], [1.27, 5.97, 26.9], [6.74, 8.74, 37.71], [4.92, 7.82, 36.86], [6.28, 7.36, 35.17], [4.46, 6.44, 34.32], [6.73, 8.74, 32.63], [4.92, 7.82, 31.78], [6.28, 7.37, 30.08], [4.46, 6.44, 29.25], [5.83, 6.0, 27.52], [4.93, 7.77, 26.91], [7.64, 2.32, 37.71], [5.83, 1.4, 36.86], [7.19, 0.94, 35.17], [5.37, 0.02, 34.32], [7.64, 2.32, 32.63], [5.83, 1.4, 31.78], [7.18, 0.94, 30.06], [5.38, 0.03, 29.21], [6.75, 8.73, 27.4], [5.86, 1.41, 26.84], [8.55, 5.07, 37.71], [6.73, 4.15, 36.86], [8.1, 3.69, 35.17], [6.28, 2.77, 34.32], [8.55, 5.07, 32.63], [6.73, 4.15, 31.78], [8.09, 3.68, 30.09], [6.28, 2.78, 29.21], [7.64, 2.32, 27.46], [6.72, 4.21, 26.81], [0.38, 7.82, 37.71], [7.64, 6.9, 36.86], [9.01, 6.44, 35.17], [7.19, 5.53, 34.32], [0.38, 7.82, 32.63], [7.64, 6.9, 31.78], [9.0, 6.45, 30.08], [7.18, 5.52, 29.26], [8.55, 5.08, 27.55], [7.65, 6.85, 26.91]], "largest_force_eV_per_A": 0.06}, "notes_on_the_results": {"warnings": ["The interface has rearranged, moving an atom of F in MgF₂ by 1.3 Å. The work includes that, and another search could end elsewhere."]}, "run_times": ["structure search with the learned potential PET-MAD and D3 (244 atoms): 571 s on 16 vCPUs (AMD EPYC).", "r²SCAN+rVV10 potentials and edges of a bulk crystal in our DFT code (6 atoms): 3 s on 16 vCPUs (AMD EPYC).", "HSE06 band edges of a bulk crystal in our DFT code (6 atoms): 5 s on 16 vCPUs (Intel Xeon).", "r²SCAN+rVV10 relaxation of a slab in our DFT code, 3 runs (100 to 244 atoms): 49 to 594 s each on 16 vCPUs (AMD EPYC, Intel Xeon).", "r²SCAN+rVV10 single point of a slab in our DFT code (244 atoms): 304 s on 60 vCPUs (AMD EPYC).", "r²SCAN+rVV10 single point of a slab in our DFT code, 2 runs (100 to 144 atoms): 84 to 133 s each on 16 vCPUs (AMD EPYC)."]}